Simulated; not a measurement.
{"formula": "TlGdP4O12", "space_group": "C2/c", "property": "orbital make-up of the electronic states", "method": {"name": "r²SCAN, with Löwdin's projections of the states", "program": "our DFT code", "known_error": "In our tests on 61 crystals, our DFT code and VASP agreed within 0.05 eV on a centre and 1 point on a share nine times in ten, but another choice of orbitals often changes a share by 10 to 60% of itself, and typically moves a centre by 0.1 eV, or by 0.3 for an early metal's d and 0.7 for a metal's p."}, "notes": ["Our DFT code projects the states on free atoms' orbitals, made orthogonal by Löwdin's method, and our own script averages over energy, so counts and shares are approximate.", "A shell's centre is the mean energy of the middle 80% of its filled states, over all its element's atoms, and its marks are the means around their 10% and 90% points. Its count includes its share of the bonds, so a formally empty shell has one too.", "r²SCAN puts Gd's filled 4f states about 3 eV too high, and its empty ones too low.", "Energies are from the valence-band top, and states are counted down to −12 eV, or −17 for Tl 6s. A shell may have gaps between its marks, so its centre is a mean and needn't be a level. Weight in a distant band can pull a mark far out, and the centre too.", "The shares of the highest filled and the lowest empty state are means over any states that are degenerate with them. Those within 0.3 eV can differ, since a flatter band nearby can outweigh that state.", "The rest of the states lies in shells that aren't named, such as most elements' outer s, or in no orbital, as between the atoms. Most metals' empty p shells aren't projected on, so their neighbours' counts and shares take in part of that weight.", "The d shell of Gd is wide enough to take in part of the neighbours' states, so its weight in the filled states can be too high.", "These states are calculated without spin–orbit coupling, which would split Gd 4f and Tl 6p.", "The remaining notes are on the crystal's structure and ground state.", "The gap in r²SCAN is typically 20 to 30% too narrow, by our tests.", "With spin–orbit coupling a gap in r²SCAN is usually too narrow, so it needn't be nearer the real one than the gap without.", "r²SCAN can choose the wrong magnetic order, or give one to a crystal that really has none."], "caution": "Some of these results are doubtful; see the notes after them.", "values": {"filled_shells": {"Tl 6s": {"electrons_per_atom": 1.9, "centre_eV": -1.91, "lower_mark_eV": -4.5, "upper_mark_eV": -0.2}, "Tl 6p": {"electrons_per_atom": 0.4, "centre_eV": -2.92, "lower_mark_eV": -5.5, "upper_mark_eV": -1.0}, "Gd 5d": {"electrons_per_atom": 1.1, "centre_eV": -3.75, "lower_mark_eV": -5.9, "upper_mark_eV": -1.2}, "Gd 4f": {"electrons_per_atom": 7.0, "centre_eV": -2.13, "lower_mark_eV": -2.5, "upper_mark_eV": -1.7}, "P 3p": {"electrons_per_atom": 1.1, "centre_eV": -5.86, "lower_mark_eV": -10.2, "upper_mark_eV": -2.0}, "O 2p": {"electrons_per_atom": 5.0, "centre_eV": -2.95, "lower_mark_eV": -7.2, "upper_mark_eV": -0.6}}, "shares_within_0.3_eV_of_the_valence_band_top_percent": {"O 2p": 84, "Tl 6s": 12, "P 3p": 1, "Gd 4f": 1, "the rest": 2}, "shares_within_0.3_eV_of_the_conduction_band_bottom_percent": {"Gd 4f": 98, "O 2p": 1, "the rest": 1}, "shares_of_the_highest_filled_state_percent": {"O 2p": 80, "Tl 6s": 17, "Gd 4f": 1, "the rest": 1}, "shares_of_the_lowest_empty_state_percent": {"Gd 4f": 97, "Tl 6p": 1, "the rest": 1}, "other_spins_edge_below_the_valence_band_top_eV": 0.02, "other_spins_edge_above_the_conduction_band_bottom_eV": 0.7, "top_and_bottom_have_opposite_spins": true}, "structure": {"cell": {"a": 7.842, "b": 12.676, "c": 10.513, "beta": 110.85}, "sites": [["Tl", "4e", 0, 0.178, 0.25], ["Gd", "4e", 0, 0.8776, 0.25], ["P", "8f", 0.0398, 0.3322, 0.9936], ["P", "8f", 0.2183, 0.4778, 0.4395], ["O", "8f", 0.0591, 0.2488, 0.6052], ["O", "8f", 0.0682, 0.4301, 0.9081], ["O", "8f", 0.1007, 0.3749, 0.4385], ["O", "8f", 0.1452, 0.0063, 0.4205], ["O", "8f", 0.2091, 0.3037, 0.1089], ["O", "8f", 0.2218, 0.0315, 0.6785]], "relaxed_in": "r²SCAN", "starting_structure": "a guess, made by putting other elements into another crystal's structure, and relaxing or resizing it with learned potentials"}, "ground_state": {"method": "r²SCAN", "program": "our DFT code", "energy_above_hull_meV_per_atom": 0, "magnetic_order": "ferromagnetic", "kind_of_order_is_decided_in_this_method": false}, "notes_on_the_results": {"notes": ["What a shell has below the lowest energy that is counted, as in the 2s bands of N, O and F, is left out, so its count can be short. That limit may run through a band here, so the marks and centres of P 3p may depend on it.", "The remaining notes are on the crystal's structure and ground state.", "The magnetic order is undecided, since the lowest states are too close to rank with confidence."]}, "run_times": {"this_property": ["Our DFT code, r²SCAN single point with density of states (36 atoms, 48 k-points, 486-point k-mesh for the density of states, spin-polarised): 6.6 min on 16 vCPUs (Intel Xeon)."]}}